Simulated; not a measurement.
{"material": "Im-3m V(111) on Pnma GeS(100)", "family": "metals on semiconductors and insulators", "design": {"substrate": "GeS", "film": "V", "fit": 1}, "method": "One abrupt interface between two stoichiometric slabs in vacuum, at 0 K, with the film strained to the substrate. Indices are on the axes of each space group's standard setting. Each crystal was relaxed beforehand in r²SCAN+rVV10 in VASP. The learned potential PET-MAD ranked its faces and endings, and with D3 chose the arrangement, and but for magnetic metals and some other magnets set the film's thinning and inner displacements and each slab's far face, which DFT holds as they are. r²SCAN+rVV10 in our DFT code (PAW, 480 eV, dipole correction) relaxed up to 6 Å on each side of the interface, and the same atoms of each slab alone, for up to three pairs of endings. The values are those of the pair with the highest work of separation less the cost of its two cuts, which is the potential's less what the bare slabs gain in DFT. Band edges are those of the unstrained bulk crystals in HSE06, plus any spin–orbit shift from r²SCAN in VASP, lined up by the atoms' potentials in each slab's middle, and followed to the interface along any field there.", "check_against_measurements": {"summary": "The barriers were compared with published measurements on 249 pairs, whatever face was measured and with a pair's two barriers related by its measured gap, and were 0.45 eV off for electrons and 0.53 for holes (root mean square), with the largest misses on wide gaps. Their differences between two substrates under one metal beat predicting none, though for electrons only narrowly without the gaps of over 5 eV, but those between two metals on one substrate didn't: they were 0.44 eV off against 0.38, though 70% of those measured at 0.2 eV or more had the right sign. The works were compared with those of 62 pairs, mostly from liquid drops on ceramics or glass and then raised by 28% (the median by which the solid metals' calculated surface energies exceed their liquids' measured surface tensions), and were 0.76 J/m² too high on average, most of all on nitrides, SiC and diamond, and their differences were worse than predicting none (1.04 against 0.54 J/m²). The dipole is unchecked. Where two metals' barriers were calculated to differ by 0.65 eV or more, the measured difference was typically a third of that, so a ranking of metals is the calculation's, and may not hold in real contacts. The 25 electron barriers that were calculated at 0.6 eV or less, with 1.5 eV or more for holes, were 0.5 eV too low on average. About a fifth of the library was added after this comparison: most of its magnets, ordered alloys and semimetals, every crystal of over 24 atoms, and those with Pr, Nd or a noble gas. Eleven electron barriers with those metals, seven of them Cr's, were then 0.77 eV off, or 0.43 without Cr on BN, which was 2.2 eV too low. Three more were stopped unfinished.", "properties": {"electron barrier": {"bar": "missed, with an error in a change of substrate of 0.63 eV, against a bar of 0.40 and 1.31 for predicting no change", "least_change_taken_as_resolved": "0.65 eV"}, "hole barrier": {"bar": "missed, with an error in a change of substrate of 0.80 eV, against a bar of 0.40 and 1.71 for predicting no change", "least_change_taken_as_resolved": "0.8 eV"}}, "failed": {"a barrier's change between two metals on one substrate": "an error of 0.44 eV, against a bar of 0.40 and 0.38 for predicting no change", "work of separation": "an error in a change of 1.04 J/m², against a bar of 0.45 and 0.54 for predicting no change"}}, "known_limit": "Against measurements of liquid metals on crystals with a gap, this method's works of separation did worse than predicting no change. They are those of ideal, clean faces, and can be many times the measured ones, above all on diamond, SiC and nitrides.", "warnings": ["V is taken to have no magnetic order, and so has no spin here, whether or not r²SCAN would give it a moment.", "Nothing tests how far the two crystals would react in time, or whether this interface could be grown. Other faces, endings or oxygen contents can give very different values."], "caution": "Some of these results are doubtful; see the notes after them.", "substrate": {"formula": "GeS", "space_group": "Pnma", "lattice_lengths_A": [10.519, 3.602, 4.409], "face": "(100)", "cells_in_the_ending": 1, "outer_planes_before_relaxing": "GeS, GeS at 2.5 Å", "on_the_relaxed_bare_face": "each element's outermost atom lies at a depth of 0.0 Å for Ge and 0.3 Å for S", "hse06_gap_eV": 1.69, "r2scan_rvv10_gap_without_spin_orbit_coupling_eV": 1.3, "spin_orbit_coupling_included": true, "bare_ionisation_energy_eV": 5.15, "bare_electron_affinity_eV": 3.47}, "film": {"formula": "V", "space_group": "Im-3m", "lattice_lengths_A": [2.979, 2.979, 2.979], "face": "(111)", "cells_in_the_ending": 1, "outer_planes_before_relaxing": "V, V at 0.9 Å, V at 1.7 Å, V at 2.6 Å", "note": "The lattice lengths are the unstrained crystal's, and the bare levels the strained film's.", "bare_work_function_eV": 3.92}, "fit": "2 cells of V(111) on 2 of GeS(100), with [10-1] along [001], in 31.8 Å² and 68 atoms; the film is strained by +4.7% and −1.3% in the plane and −2.5% along its normal", "values": {"electron_barrier_eV": 0.79, "hole_barrier_eV": 0.9, "work_of_separation_J_per_m2": 3.57, "shortest_distance_across_A": 2.4, "interface_dipole_eV": -0.33}, "standard_errors": {}, "definitions": {"electron_barrier_eV": "The substrate's conduction edge less the Fermi level.", "hole_barrier_eV": "The Fermi level less the substrate's valence edge.", "work_of_separation_J_per_m2": "The energy to part the interface into two relaxed slabs, with the film still strained.", "shortest_distance_across_A": "The shortest distance between an atom of the substrate and one of the film.", "interface_dipole_eV": "How far joining raises the film's levels against the substrate's, from where a common vacuum level puts them."}, "search": ["the learned potential PET-MAD, with D3's dispersion, relaxed 32 placings, and has a work of separation of 3.67 J/m² for this one", "GeS ends, before relaxing and in one cell of its face, in GeS, GeS at 2.5 Å"], "other_endings": [], "bonding": "shortest distance across 2.40 Å (V–Ge, the film's atom first); contacts within 1.17 times their covalent radii and 0.7 Å of both atoms' shortest: V–Ge 37.8 per nm² at 2.40–2.63 Å, V–S 18.9 per nm² at 2.45–2.55 Å", "structure": {"cell_A": [[0.0, 4.409, 0.0], [-7.204, 0.0, 0.0], [0.0, 0.0, 50.4]], "symbols": "Ge S S Ge Ge S S Ge Ge S S Ge Ge S S Ge Ge S S Ge Ge S S Ge Ge S S Ge Ge S S Ge Ge S S Ge Ge S S Ge V V V V V V V V V V V V V V V V V V V V V V V V V V V V", "substrate_atoms": 40, "positions_from_the_learned_potential_A": [[-0.9, 2.65, 7.28], [-2.7, 4.25, 7.59], [-0.9, 2.06, 9.62], [-2.7, 0.46, 9.92], [-0.9, 3.83, 12.64], [-2.7, 2.24, 12.94], [-0.9, 0.03, 15.01], [-2.7, 1.63, 15.3], [-0.9, 2.78, 17.9], [-2.7, 4.38, 18.2], [-0.9, 2.17, 20.27], [-2.7, 0.58, 20.56], [-0.9, 3.83, 23.16], [-2.7, 2.24, 23.46], [-0.9, 0.03, 25.53], [-2.7, 1.63, 25.82], [-0.9, 3.09, 28.2], [-2.7, 0.12, 28.69], [-0.94, 2.53, 30.88], [-1.84, 0.79, 31.9], [-4.5, 2.65, 7.28], [-6.3, 4.25, 7.59], [-4.5, 2.06, 9.62], [-6.3, 0.46, 9.92], [-4.5, 3.83, 12.64], [-6.3, 2.24, 12.94], [-4.5, 0.03, 15.01], [-6.3, 1.63, 15.3], [-4.5, 2.78, 17.9], [-6.3, 4.38, 18.2], [-4.5, 2.17, 20.27], [-6.3, 0.58, 20.56], [-4.5, 3.83, 23.16], [-6.3, 2.24, 23.46], [-4.5, 0.03, 25.53], [-6.3, 1.63, 25.82], [-4.49, 3.12, 28.09], [-6.29, 0.08, 28.71], [-4.55, 2.03, 30.84], [-5.43, 3.74, 31.91], [-4.27, 1.19, 43.12], [-6.67, 1.19, 42.36], [-5.47, 3.39, 41.8], [-4.25, 1.19, 40.88], [-3.05, 3.4, 40.02], [-5.43, 3.4, 39.16], [-4.2, 1.19, 38.34], [-6.57, 1.19, 37.49], [-5.35, 3.39, 36.7], [-4.12, 1.17, 35.79], [-6.49, 1.22, 34.91], [-5.27, 3.38, 34.31], [-4.07, 1.14, 33.17], [-6.53, 1.41, 32.36], [-0.66, 3.4, 43.12], [-3.07, 3.39, 42.36], [-1.86, 1.19, 41.8], [-0.65, 3.4, 40.88], [-6.65, 1.19, 40.02], [-1.82, 1.19, 39.16], [-0.6, 3.4, 38.34], [-2.97, 3.39, 37.49], [-1.75, 1.19, 36.7], [-0.52, 3.4, 35.79], [-2.89, 3.35, 34.91], [-1.67, 1.18, 34.3], [-0.47, 3.43, 33.17], [-2.93, 3.13, 32.36]], "relaxed_positions_A": [[-0.9, 2.65, 7.28], [-2.7, 4.25, 7.59], [-0.9, 2.06, 9.62], [-2.7, 0.46, 9.92], [-0.9, 3.83, 12.64], [-2.7, 2.24, 12.94], [-0.9, 0.03, 15.01], [-2.7, 1.63, 15.3], [-0.9, 2.78, 17.9], [-2.7, 4.38, 18.2], [-0.9, 2.17, 20.27], [-2.7, 0.58, 20.56], [-0.9, 3.83, 23.16], [-2.7, 2.24, 23.46], [-0.9, 0.03, 25.53], [-2.7, 1.63, 25.82], [-0.91, 3.11, 28.16], [-2.71, 0.15, 28.65], [-0.93, 2.55, 30.87], [-1.82, 0.8, 31.89], [-4.5, 2.65, 7.28], [-6.3, 4.25, 7.59], [-4.5, 2.06, 9.62], [-6.3, 0.46, 9.92], [-4.5, 3.83, 12.64], [-6.3, 2.24, 12.94], [-4.5, 0.03, 15.01], [-6.3, 1.63, 15.3], [-4.5, 2.78, 17.9], [-6.3, 4.38, 18.2], [-4.5, 2.17, 20.27], [-6.3, 0.58, 20.56], [-4.5, 3.83, 23.16], [-6.3, 2.24, 23.46], [-4.5, 0.03, 25.53], [-6.3, 1.63, 25.82], [-4.51, 3.17, 28.01], [-6.3, 0.13, 28.68], [-4.52, 2.03, 30.85], [-5.39, 3.75, 31.91], [-4.28, 1.19, 43.09], [-6.68, 1.18, 42.32], [-5.48, 3.39, 41.77], [-4.26, 1.19, 40.85], [-3.06, 3.39, 39.98], [-5.44, 3.39, 39.13], [-4.21, 1.18, 38.3], [-6.59, 1.19, 37.49], [-5.35, 3.39, 36.71], [-4.12, 1.17, 35.78], [-6.49, 1.24, 34.93], [-5.26, 3.39, 34.31], [-4.07, 1.16, 33.17], [-6.51, 1.44, 32.33], [-0.68, 3.39, 43.09], [-3.08, 3.39, 42.32], [-1.88, 1.18, 41.77], [-0.66, 3.39, 40.85], [-6.66, 1.18, 39.98], [-1.84, 1.18, 39.13], [-0.61, 3.39, 38.3], [-2.99, 3.38, 37.49], [-1.75, 1.18, 36.71], [-0.52, 3.4, 35.78], [-2.88, 3.34, 34.93], [-1.66, 1.19, 34.3], [-0.45, 3.42, 33.17], [-2.9, 3.13, 32.36]], "largest_force_eV_per_A": 0.033}, "notes_on_the_results": {"warnings": ["The joined cell has rearranged, moving an atom of Ge in GeS by 1.7 Å, and another search could end elsewhere."]}, "run_times": ["structure search with the learned potential PET-MAD and D3 (68 atoms): 115 s on 16 vCPUs (AMD EPYC).", "r²SCAN+rVV10 potentials and edges of a bulk crystal in our DFT code (8 atoms): 6 s on 16 vCPUs (Intel Xeon).", "HSE06 band edges of a bulk crystal in our DFT code (8 atoms): 6 s on 16 vCPUs (AMD EPYC).", "r²SCAN+rVV10 relaxation of a slab in our DFT code, 3 runs (28 to 68 atoms): 39 to 183 s each on 16 vCPUs (Intel Xeon).", "r²SCAN+rVV10 single point of a slab in our DFT code, 3 runs (28 to 68 atoms): 49 to 107 s each on 16 vCPUs (AMD EPYC, Intel Xeon)."]}